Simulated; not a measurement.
{"formula": "Gd4CoI5", "space_group": "P-1", "property": "band gap", "method": {"name": "HSE06, without phonons or spin–orbit coupling", "program": "dft", "known_error": "In our tests on 44 magnetic insulators of 3d metals, HSE06 missed the measured gap, mostly an edge of absorption, by 0.7 eV on average, and was usually too wide."}, "notes": ["Whether the gap is direct is judged in the zone of the magnetic cell, which is twice as large as the crystal's primitive cell and folds its bands.", "Spin–orbit coupling, which is left out, may narrow or close this gap.", "In our tests on 207 iodides, it took 0.2 eV off the gap in the median, and up to 0.5.", "HSE06 can hold up moments and open a false gap in a compound that is really a metal, as many with one d electron or a mixed valence are.", "HSE06 with spin–orbit coupling isn't set up here for magnets.", "The remaining notes are on the crystal's structure and ground state.", "Without a U, r²SCAN+rVV10 can turn an insulating oxide or halide with moments into a metal.", "r²SCAN+rVV10 can give a metal moments that are too large, or that the real one lacks, and can choose the wrong order."], "caution": "The crystal's structure or ground state is in some doubt; see the notes after the results.", "values": {"band_gap_eV": 0.31, "gap_type": "direct", "least_direct_gap_eV": 0.31, "band_gap_with_spin_orbit_eV": null}, "structure": {"cell": {"a": 4.168, "b": 8.815, "c": 9.656, "alpha": 102.87, "beta": 102.29, "gamma": 91.18}, "sites": [["Gd", "2i", 0.1374, 0.0715, 0.2761], ["Gd", "2i", 0.4735, 0.2103, 0.0004], ["Co", "1a", 0, 0, 0], ["I", "1c", 0, 0.5, 0], ["I", "2i", 0.3209, 0.655, 0.6592], ["I", "2i", 0.3361, 0.1727, 0.6516]], "relaxed_in": "r²SCAN+rVV10", "starting_structure": "a guess, made by putting other elements into another crystal's structure, and relaxing or resizing it with learned potentials"}, "ground_state": {"method": "r²SCAN+rVV10", "program": "dft", "energy_above_hull_meV_per_atom": 0, "band_gap_eV": 0.0, "band_gap_with_spin_orbit_eV": 0.0, "magnetic_order": "antiferromagnetic"}, "notes_on_the_results": {"notes": ["The remaining notes are on the crystal's structure and ground state.", "The crystal's relaxation began in space group C2/m with 10 atoms in the primitive cell, and didn't keep that symmetry.", "Against the structure on which the magnetic orders were first compared, the lowest one's relaxation strains the crystal by up to 1.2% and shifts atoms by up to 0.12 Å."]}, "run_times": {"this_property": ["HSE06 single point with band energies, 3 runs (20 atoms, 18 k-points, spin-polarised): from 3.6 min to 5.5 min (both of those: bands at 6 k-points) on 32 vCPUs (Intel Xeon), summing to 13 min.", "PBEsol+U single point, 4 runs (20 atoms, 6 k-points, spin-polarised): 22 to 34 s each on 4 vCPUs (Intel Xeon), summing to 1.9 min.", "PBEsol+U search for the lowest filling of the orbitals (20 atoms, 6 k-points, spin-polarised, light settings): 6.0 min on 4 vCPUs (Intel Xeon).", "PBEsol+U single point, 2 runs (20 atoms, 6 k-points, spin-polarised): 62 to 65 s each on 4 vCPUs (Intel Xeon).", "Together these used 7.6 vCPU-hours."]}}